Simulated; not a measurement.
{"material": "P4/mmm MnPt(101) on R-3 ZnPtF₆(01-12)", "family": "metals on semiconductors and insulators", "design": {"substrate": "ZnPtF6", "film": "MnPt", "fit": 1}, "method": "One abrupt interface between two stoichiometric slabs in vacuum, at 0 K, with the film strained to the substrate. Indices are on the axes of each space group's standard setting. Each crystal was relaxed beforehand in r²SCAN+rVV10 in VASP. The learned potential PET-MAD ranked its faces and endings, and with D3 chose the arrangement, and but for magnetic metals and some other magnets set the film's thinning and inner displacements and each slab's far face, which DFT holds as they are. r²SCAN+rVV10 in our DFT code (PAW, 480 eV, dipole correction) relaxed up to 6 Å on each side of the interface, and the same atoms of each slab alone, for up to three pairs of endings. The values are those of the pair with the highest work of separation less the cost of its two cuts, which is the potential's less what the bare slabs gain in DFT. Band edges are those of the unstrained bulk crystals in HSE06, plus any spin–orbit shift from r²SCAN in VASP, lined up by the atoms' potentials in each slab's middle, and followed to the interface along any field there.", "check_against_measurements": {"summary": "The barriers were compared with published measurements on 249 pairs, whatever face was measured and with a pair's two barriers related by its measured gap, and were 0.45 eV off for electrons and 0.53 for holes (root mean square), with the largest misses on wide gaps. Their differences between two substrates under one metal beat predicting none, though for electrons only narrowly without the gaps of over 5 eV, but those between two metals on one substrate didn't: they were 0.44 eV off against 0.38, though 70% of those measured at 0.2 eV or more had the right sign. The works were compared with those of 62 pairs, mostly from liquid drops on ceramics or glass and then raised by 28% (the median by which the solid metals' calculated surface energies exceed their liquids' measured surface tensions), and were 0.76 J/m² too high on average, most of all on nitrides, SiC and diamond, and their differences were worse than predicting none (1.04 against 0.54 J/m²). The dipole is unchecked. Where two metals' barriers were calculated to differ by 0.65 eV or more, the measured difference was typically a third of that, so a ranking of metals is the calculation's, and may not hold in real contacts. The 25 electron barriers that were calculated at 0.6 eV or less, with 1.5 eV or more for holes, were 0.5 eV too low on average. About a fifth of the library was added after this comparison: most of its magnets, ordered alloys and semimetals, every crystal of over 24 atoms, and those with Pr, Nd or a noble gas. Eleven electron barriers with those metals, seven of them Cr's, were then 0.77 eV off, or 0.43 without Cr on BN, which was 2.2 eV too low. Three more were stopped unfinished.", "properties": {"electron barrier": {"bar": "missed, with an error in a change of substrate of 0.63 eV, against a bar of 0.40 and 1.31 for predicting no change", "least_change_taken_as_resolved": "0.65 eV"}, "hole barrier": {"bar": "missed, with an error in a change of substrate of 0.80 eV, against a bar of 0.40 and 1.71 for predicting no change", "least_change_taken_as_resolved": "0.8 eV"}}, "failed": {"a barrier's change between two metals on one substrate": "an error of 0.44 eV, against a bar of 0.40 and 0.38 for predicting no change", "work of separation": "an error in a change of 1.04 J/m², against a bar of 0.45 and 0.54 for predicting no change"}}, "known_limit": "Against measurements of liquid metals on crystals with a gap, this method's works of separation did worse than predicting no change. They are those of ideal, clean faces, and can be many times the measured ones, above all on diamond, SiC and nitrides. Our DFT code often warns that a k-mesh, which is shifted off Γ, lacks the crystal's symmetry. For 107 bulk crystals with that warning, the HSE06 gaps were within 0.1 eV of VASP's. Its effect on the slabs is untested.", "warnings": ["r²SCAN often makes a magnetic metal's moments too large, as it may MnPt's.", "Nothing tests how far the two crystals would react in time, or whether this interface could be grown. Other faces, endings or oxygen contents can give very different values."], "caution": "Some of these results are doubtful; see the notes after them.", "substrate": {"formula": "ZnPtF6", "space_group": "R-3", "lattice_lengths_A": [4.885, 4.885, 13.763], "face": "(01-12)", "cells_in_the_ending": 1, "outer_planes_before_relaxing": "F, F₂ at 1.2 Å, ZnPt at 1.8 Å, F₂ at 2.4 Å (the cut goes through a plane of F₂, and leaves it partly filled, with F)", "on_the_relaxed_bare_face": "each element's outermost atom lies at a depth of 0.0 Å for F, 1.7 Å for Pt and 1.9 Å for Zn", "hse06_gap_eV": 4.27, "r2scan_rvv10_gap_without_spin_orbit_coupling_eV": 2.73, "spin_orbit_coupling_included": true, "bare_ionisation_energy_eV": 10.16, "bare_electron_affinity_eV": 5.9}, "film": {"formula": "MnPt", "space_group": "P4/mmm", "lattice_lengths_A": [2.826, 2.826, 3.649], "face": "(101)", "cells_in_the_ending": 1, "outer_planes_before_relaxing": "Mn₂Pt₂, Mn₂Pt₂ at 2.2 Å", "on_the_relaxed_bare_face": "each element's outermost atom lies at a depth of 0.0 Å for Mn and 0.1 Å for Pt", "note": "The lattice lengths are the unstrained crystal's, and the bare levels the strained film's.", "bare_work_function_eV": 4.99}, "fit": "2 cells of MnPt(101) on 2 of ZnPtF₆(01-12), with [1-1-1] along [01-1-1], in 52.6 Å² and 128 atoms; the film is strained by +3.2% and −2.2% in the plane and −0.5% along its normal", "values": {"electron_barrier_eV": 2.24, "hole_barrier_eV": 2.03, "work_of_separation_J_per_m2": 1.66, "shortest_distance_across_A": 1.82, "interface_dipole_eV": -3.14}, "standard_errors": {}, "definitions": {"electron_barrier_eV": "The substrate's conduction edge less the Fermi level.", "hole_barrier_eV": "The Fermi level less the substrate's valence edge.", "work_of_separation_J_per_m2": "The energy to part the interface into two relaxed slabs, with the film still strained.", "shortest_distance_across_A": "The shortest distance between an atom of the substrate and one of the film.", "interface_dipole_eV": "How far joining raises the film's levels against the substrate's, from where a common vacuum level puts them."}, "search": ["the learned potential PET-MAD, with D3's dispersion, relaxed 32 placings, and has a work of separation of 2.46 J/m² for this one", "ZnPtF₆ ends, before relaxing and in one cell of its face, in F, F₂ at 1.2 Å, ZnPt at 1.8 Å, F₂ at 2.4 Å (the cut goes through a plane of F₂, and leaves it partly filled, with F)", "MnPt ends, before relaxing and in one cell of its face, in Mn₂Pt₂, Mn₂Pt₂ at 2.2 Å", "MnPt's (101) is (111) on the fcc-like axes that are often used for it", "the potential has no spin, and was given V in place of Mn", "in the search, magnetic MnPt kept its bulk's structure throughout"], "other_endings": [], "bonding": "shortest distance across 1.82 Å (Mn–F, the film's atom first); contacts within 1.17 times their covalent radii and 0.7 Å of both atoms' shortest: Mn–F 7.6 per nm² at 1.82–1.97 Å, Pt–F 1.9 per nm² at 2.15 Å, Pt–Pt 1.9 per nm² at 2.96 Å", "magnetism": ["bulk MnPt is antiferromagnetic, with 4.0 µB on Mn, which came lowest from 6 collinear starts in VASP's r²SCAN before it was relaxed, by 72 meV for each magnetic atom; longer and non-collinear orders weren't tried, and the real crystal's may differ", "in our DFT code's spheres, which differ from VASP's, its magnetic atoms nearest the interface have 3.3 to 3.6 µB on Mn, against 4.2 µB on Mn at the bare face; inside the slab they have 4.0 µB on Mn", "MnPt's cells are counted as magnetic ones, and its slab's moments needn't cancel", "with spins started as in the bulk, the joined cell has −0.3 µB, and its parts 0.0"], "moments_of_the_structures_atoms_bohr_magnetons": [0.0, 0.0, 0.0, 0.0, -0.0, 0.0, 0.0, 0.0, 0.0, -0.0, -0.0, 0.0, -0.0, -0.0, -0.0, -0.0, -0.0, 0.0, -0.0, -0.0, -0.0, -0.0, -0.0, -0.0, 0.0, -0.0, -0.0, -0.0, 0.0, -0.0, 0.0, -0.0, 0.0, 0.0, 0.0, 0.0, 0.02, 0.0, 0.04, -0.08, 0.0, 0.0, 0.0, 0.0, -0.0, 0.0, 0.0, 0.0, 0.0, -0.0, -0.0, -0.0, -0.0, -0.0, -0.0, -0.0, -0.0, -0.0, -0.0, 0.0, -0.0, -0.0, -0.0, -0.0, -0.0, -0.0, -0.0, -0.0, -0.0, -0.0, -0.0, -0.0, -0.0, -0.0, -0.01, 0.0, -0.17, 0.03, 0.0, -0.05, 4.17, -0.02, -4.17, 0.02, 4.03, -0.01, -4.03, 0.01, 4.01, -0.02, -4.01, 0.01, 4.0, -0.02, -4.0, 0.01, 3.94, -0.02, -3.95, 0.01, 3.43, -0.04, -3.51, 0.01, 4.17, -0.02, -4.17, 0.02, 4.03, -0.01, -4.03, 0.01, 4.01, -0.02, -4.01, 0.02, 4.0, -0.02, -4.0, 0.02, 3.94, -0.03, -3.95, 0.0, 3.64, -0.02, -3.29, 0.03], "structure": {"cell_A": [[0.0, 5.385, 0.0], [-9.769, 0.0, 0.0], [0.0, 0.0, 44.8]], "symbols": "F F F Zn Pt F F F F F F Zn Pt F F F F F F Zn Pt F F F F F F Zn Pt F F F F F F Zn Pt F F F F F F Zn Pt F F F F F F Zn Pt F F F F F F Zn Pt F F F F F F Zn Pt F F F F F F Zn Pt F F F Mn Pt Mn Pt Mn Pt Mn Pt Mn Pt Mn Pt Mn Pt Mn Pt Mn Pt Mn Pt Mn Pt Mn Pt Mn Pt Mn Pt Mn Pt Mn Pt Mn Pt Mn Pt Mn Pt Mn Pt Mn Pt Mn Pt Mn Pt Mn Pt", "substrate_atoms": 80, "positions_from_the_learned_potential_A": [[-1.72, 4.91, 7.09], [-4.01, 0.3, 8.26], [-3.3, 3.0, 8.24], [-4.81, 1.94, 9.0], [-2.44, 4.66, 8.82], [-1.6, 0.95, 9.37], [-0.87, 3.64, 9.34], [-3.21, 4.38, 10.64], [-4.04, 1.69, 10.79], [-1.56, 2.42, 11.91], [-0.8, 5.15, 11.93], [-2.45, 4.13, 12.49], [-4.88, 1.43, 12.53], [-4.09, 3.12, 13.09], [-3.3, 0.46, 13.1], [-0.79, 1.19, 14.28], [-1.65, 3.89, 14.35], [-4.03, 4.62, 15.52], [-3.24, 1.96, 15.54], [-4.88, 0.95, 16.12], [-2.44, 3.65, 16.12], [-1.64, 5.33, 16.69], [-0.85, 2.68, 16.71], [-3.23, 3.4, 17.88], [-4.09, 0.72, 17.95], [-1.59, 1.45, 19.13], [-0.8, 4.18, 19.14], [-2.4, 3.16, 19.81], [-4.9, 0.46, 19.7], [-4.06, 2.13, 20.3], [-3.34, 4.87, 20.33], [-0.71, 0.44, 21.55], [-1.66, 3.24, 21.69], [-4.3, 3.29, 22.85], [-3.71, 0.73, 22.8], [-5.28, 4.92, 23.13], [-2.96, 2.22, 23.78], [-1.86, 3.79, 24.33], [-1.58, 1.06, 24.7], [-4.05, 4.99, 24.85], [-6.6, 4.91, 7.09], [-8.9, 0.3, 8.26], [-8.19, 3.0, 8.24], [-9.69, 1.94, 9.0], [-7.33, 4.66, 8.82], [-6.49, 0.95, 9.37], [-5.76, 3.64, 9.34], [-8.09, 4.38, 10.64], [-8.92, 1.69, 10.79], [-6.44, 2.42, 11.91], [-5.68, 5.15, 11.93], [-7.34, 4.13, 12.49], [-9.76, 1.43, 12.53], [-8.97, 3.12, 13.09], [-8.18, 0.46, 13.1], [-5.68, 1.19, 14.28], [-6.54, 3.89, 14.35], [-8.92, 4.62, 15.52], [-8.12, 1.96, 15.54], [-9.77, 0.95, 16.12], [-7.33, 3.65, 16.12], [-6.53, 5.33, 16.69], [-5.74, 2.68, 16.71], [-8.12, 3.4, 17.88], [-8.98, 0.72, 17.95], [-6.47, 1.45, 19.13], [-5.68, 4.18, 19.14], [-7.31, 3.17, 19.73], [-9.77, 0.49, 19.7], [-8.97, 2.17, 20.24], [-8.14, 4.95, 20.22], [-5.85, 0.06, 21.37], [-6.51, 2.56, 21.54], [-8.67, 3.64, 22.27], [-9.23, 4.98, 24.42], [-0.57, 4.39, 22.86], [-7.6, 2.27, 23.12], [-6.33, 3.86, 24.83], [-6.39, 0.92, 24.0], [-8.81, 2.25, 24.76], [-9.18, 2.88, 37.71], [-6.74, 1.54, 37.71], [-6.74, 4.23, 37.71], [-9.18, 0.19, 37.71], [-7.66, 0.36, 35.49], [-0.33, 1.7, 35.49], [-0.33, 4.4, 35.49], [-7.66, 3.05, 35.49], [-1.24, 0.53, 33.27], [-8.57, 4.57, 33.27], [-8.57, 1.87, 33.27], [-1.24, 3.22, 33.27], [-9.49, 3.39, 31.04], [-7.04, 2.04, 31.04], [-7.04, 4.73, 31.04], [-9.49, 0.69, 31.04], [-7.96, 0.86, 28.82], [-0.63, 2.21, 28.82], [-0.63, 4.9, 28.82], [-7.96, 3.55, 28.82], [-6.43, 3.72, 26.6], [-8.88, 5.07, 26.6], [-8.88, 2.38, 26.6], [-6.43, 1.03, 26.6], [-4.3, 0.19, 37.71], [-1.86, 4.23, 37.71], [-1.86, 1.54, 37.71], [-4.3, 2.88, 37.71], [-2.77, 3.05, 35.49], [-5.21, 4.4, 35.49], [-5.21, 1.7, 35.49], [-2.77, 0.36, 35.49], [-6.13, 3.22, 33.27], [-3.69, 1.87, 33.27], [-3.69, 4.57, 33.27], [-6.13, 0.53, 33.27], [-4.6, 0.69, 31.04], [-2.16, 4.73, 31.04], [-2.16, 2.04, 31.04], [-4.6, 3.39, 31.04], [-3.07, 3.55, 28.82], [-5.52, 4.9, 28.82], [-5.52, 2.21, 28.82], [-3.07, 0.86, 28.82], [-1.55, 1.03, 26.6], [-3.99, 2.38, 26.6], [-3.99, 5.07, 26.6], [-1.55, 3.72, 26.6]], "relaxed_positions_A": [[-1.72, 4.91, 7.09], [-4.01, 0.3, 8.26], [-3.3, 3.0, 8.24], [-4.81, 1.94, 9.0], [-2.44, 4.66, 8.82], [-1.6, 0.95, 9.37], [-0.87, 3.64, 9.34], [-3.21, 4.38, 10.64], [-4.04, 1.69, 10.79], [-1.56, 2.42, 11.91], [-0.8, 5.15, 11.93], [-2.45, 4.13, 12.49], [-4.88, 1.43, 12.53], [-4.09, 3.12, 13.09], [-3.3, 0.46, 13.1], [-0.79, 1.19, 14.28], [-1.65, 3.89, 14.35], [-4.03, 4.62, 15.52], [-3.24, 1.96, 15.54], [-4.88, 0.95, 16.12], [-2.44, 3.65, 16.12], [-1.64, 5.33, 16.69], [-0.85, 2.68, 16.71], [-3.23, 3.4, 17.88], [-4.09, 0.72, 17.95], [-1.59, 1.45, 19.13], [-0.8, 4.18, 19.14], [-2.41, 3.16, 19.82], [-4.9, 0.46, 19.7], [-4.07, 2.13, 20.27], [-3.33, 4.88, 20.31], [-0.72, 0.44, 21.53], [-1.66, 3.26, 21.68], [-4.29, 3.37, 22.76], [-3.83, 0.85, 22.67], [-5.31, 4.97, 23.19], [-3.01, 2.25, 23.7], [-1.85, 3.74, 24.39], [-1.64, 0.99, 24.42], [-4.05, 4.97, 24.76], [-6.6, 4.91, 7.09], [-8.9, 0.3, 8.26], [-8.19, 3.0, 8.24], [-9.69, 1.94, 9.0], [-7.33, 4.66, 8.82], [-6.49, 0.95, 9.37], [-5.76, 3.64, 9.34], [-8.09, 4.38, 10.64], [-8.92, 1.69, 10.79], [-6.44, 2.42, 11.91], [-5.68, 5.15, 11.93], [-7.34, 4.13, 12.49], [-9.76, 1.43, 12.53], [-8.97, 3.12, 13.09], [-8.18, 0.46, 13.1], [-5.68, 1.19, 14.28], [-6.54, 3.89, 14.35], [-8.92, 4.62, 15.52], [-8.12, 1.96, 15.54], [-9.77, 0.95, 16.12], [-7.33, 3.65, 16.12], [-6.53, 5.33, 16.69], [-5.74, 2.68, 16.71], [-8.12, 3.4, 17.88], [-8.98, 0.72, 17.95], [-6.47, 1.45, 19.13], [-5.68, 4.18, 19.14], [-7.3, 3.18, 19.72], [-9.77, 0.49, 19.69], [-8.98, 2.18, 20.21], [-8.15, 4.95, 20.2], [-5.85, 0.08, 21.38], [-6.5, 2.65, 21.5], [-8.77, 3.66, 22.2], [-9.24, 4.95, 24.46], [-0.64, 4.43, 22.91], [-7.68, 2.29, 23.02], [-6.35, 3.8, 24.54], [-6.5, 1.0, 23.99], [-8.97, 2.16, 24.53], [-9.14, 2.92, 37.6], [-6.69, 1.57, 37.6], [-6.69, 4.26, 37.6], [-9.14, 0.22, 37.6], [-7.61, 0.39, 35.38], [-0.28, 1.74, 35.38], [-0.28, 4.43, 35.38], [-7.61, 3.08, 35.38], [-1.2, 0.56, 33.16], [-8.53, 4.6, 33.16], [-8.53, 1.91, 33.16], [-1.2, 3.25, 33.16], [-9.43, 3.36, 30.92], [-6.99, 2.02, 30.93], [-7.0, 4.71, 30.93], [-9.44, 0.67, 30.94], [-7.91, 0.78, 28.68], [-0.56, 2.1, 28.72], [-0.57, 4.82, 28.71], [-7.89, 3.47, 28.71], [-6.36, 3.62, 26.41], [-8.82, 4.89, 26.57], [-8.8, 2.22, 26.43], [-6.38, 0.93, 26.59], [-4.25, 0.22, 37.6], [-1.81, 4.26, 37.6], [-1.81, 1.57, 37.6], [-4.25, 2.92, 37.6], [-2.73, 3.08, 35.38], [-5.17, 4.43, 35.38], [-5.17, 1.74, 35.38], [-2.73, 0.39, 35.38], [-6.08, 3.25, 33.16], [-3.64, 1.91, 33.16], [-3.64, 4.6, 33.16], [-6.08, 0.56, 33.16], [-4.55, 0.68, 30.93], [-2.11, 4.71, 30.95], [-2.1, 2.02, 30.94], [-4.56, 3.37, 30.94], [-3.03, 3.46, 28.72], [-5.46, 4.81, 28.74], [-5.45, 2.14, 28.67], [-3.0, 0.77, 28.74], [-1.5, 0.87, 26.38], [-3.89, 2.21, 26.53], [-3.94, 4.93, 26.58], [-1.49, 3.56, 26.65]], "largest_force_eV_per_A": 0.175}, "notes_on_the_results": {"warnings": ["ZnPtF₆'s bare levels, and so the dipole, are those of its partly filled plane, and may be far from a real surface's. So may the line-up, where the crystals hardly bond.", "The joined cell has rearranged, moving an atom of F in ZnPtF₆ by 3.0 Å, and another search could end elsewhere.", "The crystals have begun to react or mix, and the values include that. These atoms have lost at least half of their shortest bonds to their own crystal, and are bonded to the other: 1 F of ZnPtF₆ (from Zn to Mn), 1 F of ZnPtF₆ (from Pt to Mn) and 1 F of ZnPtF₆ (from Pt to Pt)."]}, "run_times": ["structure search with the learned potential PET-MAD and D3 (128 atoms): 381 s on 16 vCPUs (AMD EPYC).", "r²SCAN+rVV10 potentials and edges of a bulk crystal in our DFT code (8 atoms): 7 s on 16 vCPUs (AMD EPYC).", "HSE06 band edges of a bulk crystal in our DFT code (8 atoms): 16 s on 16 vCPUs (Intel Xeon).", "r²SCAN+rVV10 relaxation of a slab in our DFT code, 3 runs (48 to 128 atoms): 91 to 3,474 s each on 16 vCPUs (AMD EPYC, Intel Xeon).", "r²SCAN+rVV10 single point of a slab in our DFT code (128 atoms): 360 s on 60 vCPUs (Intel Xeon).", "r²SCAN+rVV10 single point of a slab in our DFT code, 2 runs (48 to 80 atoms): 118 s each on 16 vCPUs (AMD EPYC, Intel Xeon)."]}